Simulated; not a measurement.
{"material": "Pa-3 RuSe₂(100) on Pnma MoO₃(100)", "family": "junctions of semiconductors and insulators", "design": {"substrate": "MoO3", "film": "RuSe2", "fit": 1}, "method": "One abrupt interface between two stoichiometric slabs in vacuum, at 0 K, with the film strained to the substrate. Indices are on the axes of each space group's standard setting. Each crystal was relaxed beforehand in r²SCAN+rVV10 in VASP. The learned potential PET-MAD ranked its faces and endings, and with D3 chose the arrangement, and but for magnetic metals and some other magnets set the film's thinning and inner displacements and each slab's far face, which DFT holds as they are. r²SCAN+rVV10 in our DFT code (PAW, 480 eV, dipole correction) relaxed up to 6 Å on each side of the interface, and the same atoms of each slab alone, for up to three pairs of endings. The values are those of the pair with the highest work of separation less the cost of its two cuts, which is the potential's less what the bare slabs gain in DFT. A further search with PET-MAD and D3 then tried the film's other turns and mirror images, with the endings that had ranked first. The best placing of each was relaxed in the same way. They're ranked against single points of the first search's leading pair on that build, whose relaxed bare substrate they use where they share it. Another orientation is ranked by its joined cell's energy, as far as that holds with and without the change in the bare film's. A lead of under 0.05 J/m² counts as a tie, or under 0.2 where a cell has rearranged. Band edges are those of the unstrained bulk crystals in HSE06, plus any spin–orbit shift, lined up by the atoms' potentials in each slab's middle, and followed to the interface along any field there. The spin–orbit shifts of MoO₃ and RuSe₂ are from r²SCAN in VASP.", "check_against_measurements": {"summary": "The valence offsets were compared with published measurements on 103 pairs, whatever face was measured, and the conduction offsets on 40, many of them derived from measured gaps. They were 0.91 and 0.93 eV off (root mean square). Half of the valence offsets were within 0.38 eV, but 19 missed by over 1 eV, and the worst by 3.9 eV. Sorted afterwards, those with a face that is said to be made neutral by a partly filled plane, or with a warning of a field, did no better than predicting no change, and those with a gap of over 6 eV were about 1.2 eV off. The work and the dipole are unchecked. About a fifth of the library was added after this comparison: most of its magnets, ordered alloys and semimetals, every crystal of over 24 atoms, and those with Pr, Nd or a noble gas.", "properties": {"valence offset": {"bar": "missed, with a mean error in a change of 0.92 eV, against a bar of 0.35 and 1.76 for predicting no change", "least_change_taken_as_resolved": "0.95 eV"}, "conduction offset": {"bar": "missed, with a mean error in a change of 0.70 eV, against a bar of 0.35 and 1.42 for predicting no change", "least_change_taken_as_resolved": "0.95 eV"}}}, "warnings": ["Nothing tests how far the two crystals would react in time, or whether this interface could be grown. Other faces, endings or oxygen contents can give very different values."], "caution": "Some of these results are doubtful; see the notes after them.", "substrate": {"formula": "MoO3", "space_group": "Pnma", "lattice_lengths_A": [13.616, 3.687, 3.901], "face": "(100)", "cells_in_the_ending": 1, "outer_planes_before_relaxing": "O, MoO at 1.8 Å, O at 2.2 Å", "on_the_relaxed_bare_face": "each element's outermost atom lies at a depth of 0.0 Å for O and 1.7 Å for Mo", "hse06_gap_eV": 3.2, "r2scan_rvv10_gap_without_spin_orbit_coupling_eV": 2.25, "spin_orbit_coupling_included": true, "bare_ionisation_energy_eV": 9.53, "bare_electron_affinity_eV": 6.33}, "film": {"formula": "RuSe2", "space_group": "Pa-3", "lattice_lengths_A": [5.957, 5.957, 5.957], "face": "(100)", "cells_in_the_ending": 1, "outer_planes_before_relaxing": "Se₂, Ru₂ at 0.7 Å, Se₂ at 1.4 Å, Se₂ at 3.0 Å", "on_the_relaxed_bare_face": "each element's outermost atom lies at a depth of 0.0 Å for Se and 0.8 Å for Ru", "note": "The lattice lengths are the unstrained crystal's, and the bare levels the strained film's.", "hse06_gap_eV": 1.22, "r2scan_rvv10_gap_without_spin_orbit_coupling_eV": 0.47, "spin_orbit_coupling_included": true, "bare_ionisation_energy_eV": 5.97, "bare_electron_affinity_eV": 4.75}, "fit": "2 cells of RuSe₂(100) on 5 of MoO₃(100), with [01-1] along [02-1], in 71.9 Å² and 216 atoms; the film is strained by +3.6% and −2.1% in the plane and −0.2% along its normal", "values": {"valence_offset_eV": 2.0, "conduction_offset_eV": 0.03, "work_of_separation_J_per_m2": 0.32, "shortest_distance_across_A": 2.2, "interface_dipole_eV": -1.55, "alignment": "between types I and II, as the two conduction edges are nearly level"}, "standard_errors": {"work_of_separation_J_per_m2": 0.02, "valence_offset_eV": 0.03, "conduction_offset_eV": 0.03, "interface_dipole_eV": 0.02, "shortest_distance_across_A": 0.03}, "definitions": {"valence_offset_eV": "The film's valence edge less the substrate's.", "conduction_offset_eV": "The film's conduction edge less the substrate's.", "work_of_separation_J_per_m2": "The energy to part the interface into two relaxed slabs, with the film still strained.", "shortest_distance_across_A": "The shortest distance between an atom of the substrate and one of the film.", "interface_dipole_eV": "How far joining raises the film's levels against the substrate's, from where a common vacuum level puts them.", "standard_errors": "Rough allowances for tied endings, a field in a slab, charge in r²SCAN's bands or a semimetal's gap on the k-mesh. They aren't statistical, and leave out the method's own error."}, "search": ["the learned potential PET-MAD, with D3's dispersion, relaxed 32 placings in its first search and 32 more in its further one, and has a work of separation of 0.48 J/m² for the reported placing", "MoO₃ ends, before relaxing and in one cell of its face, in O, MoO at 1.8 Å, O at 2.2 Å", "RuSe₂ ends, before relaxing and in one cell of its face, in Se₂, Ru₂ at 0.7 Å, Se₂ at 1.4 Å, Se₂ at 3.0 Å"], "other_endings": ["in the same functional, on the later build, with the film mirrored or reversed, which ranks 0.00 J/m² behind: valence offset +2.07 eV, conduction offset +0.09 eV, dipole −1.52 eV and work of separation 0.36 J/m², with Ru–O nearest across (its joined cell's furthest atom, of O, moved 0.58 Å; less sure, for next to no gap in the joined cell)"], "bonding": "shortest distance across 2.20 Å (Ru–O, the film's atom first); contacts within 1.17 times their covalent radii and 0.7 Å of both atoms' shortest: Ru–O 2.8 per nm² at 2.20–2.36 Å", "structure": {"cell_A": [[-7.374, 3.901, 0.0], [-3.687, -7.803, 0.0], [0.0, 0.0, 57.6]], "symbols": "O Mo O O O O Mo O O Mo O O O O Mo O O Mo O O O O Mo O O Mo O O O O Mo O O Mo O O O O Mo O O Mo O O O O Mo O O Mo O O O O Mo O O Mo O O O O Mo O O Mo O O O O Mo O O Mo O O O O Mo O O Mo O O O O Mo O O Mo O O O O Mo O O Mo O O O O Mo O O Mo O O O O Mo O O Mo O O O O Mo O Se Se Ru Ru Se Se Se Se Ru Ru Se Se Se Se Ru Ru Se Se Se Se Ru Ru Se Se Se Se Ru Ru Se Se Se Se Ru Ru Se Se Se Se Ru Ru Se Se Se Se Ru Ru Se Se Se Se Ru Ru Se Se Se Se Ru Ru Se Se Se Se Ru Ru Se Se Se Se Ru Ru Se Se Se Se Ru Ru Se Se Se Se Ru Ru Se Se Se Se Ru Ru Se Se Se Se Ru Ru Se Se", "substrate_atoms": 120, "positions_from_the_learned_potential_A": [[-6.45, -3.79, 6.81], [-6.45, -3.62, 8.47], [-6.46, -1.89, 8.69], [-4.61, -3.92, 9.01], [-6.46, 0.0, 10.85], [-4.61, -2.02, 11.15], [-4.61, -0.29, 11.38], [-4.61, -0.13, 13.04], [-6.45, -2.08, 13.64], [-6.45, -2.25, 15.3], [-6.45, -0.08, 15.52], [-4.61, -1.95, 15.83], [-6.45, -1.95, 17.65], [-4.61, -3.82, 17.96], [-4.61, -1.65, 18.18], [-4.61, -1.82, 19.85], [-6.45, -3.77, 20.44], [-6.47, -3.63, 22.1], [-6.45, -1.9, 22.35], [-4.59, -3.92, 22.7], [-6.48, -0.0, 24.58], [-4.62, -2.06, 24.7], [-4.62, -0.36, 25.05], [-4.89, -0.36, 26.73], [-6.45, 0.11, 6.81], [-6.45, 0.28, 8.47], [-6.46, 2.02, 8.69], [-4.61, -0.02, 9.01], [-10.14, -3.9, 10.85], [-4.61, 1.88, 11.15], [-8.3, -4.19, 11.38], [-8.3, -4.04, 13.04], [-6.45, 1.82, 13.64], [-6.45, 1.65, 15.3], [-10.14, -3.98, 15.52], [-4.61, 1.95, 15.83], [-6.45, 1.95, 17.65], [-4.61, 0.08, 17.96], [-4.61, 2.25, 18.18], [-4.61, 2.08, 19.85], [-6.45, 0.13, 20.44], [-6.45, 0.28, 22.1], [-6.47, 2.01, 22.36], [-4.6, -0.01, 22.71], [-10.06, -3.89, 24.59], [-4.62, 1.78, 24.83], [-8.24, -4.3, 25.03], [-8.0, -4.19, 26.69], [-2.77, -3.79, 6.81], [-2.77, -3.62, 8.47], [-2.77, -1.89, 8.69], [-8.3, -0.02, 9.01], [-2.77, 0.0, 10.85], [-8.3, 1.88, 11.15], [-0.92, -0.29, 11.38], [-0.92, -0.13, 13.04], [-2.77, -2.08, 13.64], [-2.77, -2.25, 15.3], [-2.77, -0.08, 15.52], [-8.3, 1.95, 15.83], [-2.77, -1.95, 17.65], [-8.3, 0.08, 17.96], [-0.92, -1.65, 18.18], [-0.92, -1.82, 19.85], [-2.77, -3.77, 20.44], [-2.74, -3.63, 22.1], [-2.76, -1.89, 22.38], [-8.3, -0.01, 22.72], [-2.74, -0.04, 24.84], [-8.24, 1.96, 24.95], [-0.85, -0.22, 25.19], [-0.56, -0.02, 26.87], [-2.77, 0.11, 6.81], [-2.77, 0.28, 8.47], [-6.46, -5.79, 8.69], [-0.93, -0.02, 9.01], [-6.46, -3.9, 10.85], [-4.61, -5.92, 11.15], [-4.61, -4.19, 11.38], [-4.61, -4.04, 13.04], [-6.45, -5.99, 13.64], [-6.45, -6.15, 15.3], [-6.45, -3.98, 15.52], [-4.61, -5.85, 15.83], [-6.45, -5.85, 17.65], [-0.92, 0.08, 17.96], [-4.61, -5.55, 18.18], [-4.61, -5.72, 19.85], [-2.77, 0.13, 20.44], [-2.75, 0.26, 22.1], [-6.44, -5.81, 22.35], [-0.93, -0.01, 22.73], [-6.5, -3.94, 24.36], [-4.58, -5.95, 24.81], [-4.62, -4.2, 24.91], [-5.01, -3.97, 26.54], [-10.14, -3.79, 6.81], [-10.14, -3.62, 8.47], [-2.77, -5.79, 8.69], [-8.3, -3.92, 9.01], [-2.77, -3.9, 10.85], [-8.3, -2.02, 11.15], [-8.3, -0.29, 11.38], [-8.3, -0.13, 13.04], [-10.14, -2.08, 13.64], [-10.14, -2.25, 15.3], [-2.77, -3.98, 15.52], [-8.3, -1.95, 15.83], [-2.77, -5.85, 17.65], [-8.3, -3.82, 17.96], [-8.3, -1.65, 18.18], [-8.3, -1.82, 19.85], [-10.14, -3.77, 20.44], [-10.16, -3.61, 22.1], [-2.78, -5.78, 22.36], [-8.32, -3.91, 22.6], [-2.75, -3.88, 24.68], [-8.28, -1.95, 25.13], [-8.27, -0.22, 25.19], [-8.23, 0.13, 26.87], [-6.37, -4.73, 50.79], [-4.02, -7.16, 50.76], [-5.92, 1.02, 49.96], [-2.11, -0.88, 49.96], [-3.54, 1.13, 49.45], [-9.59, -4.26, 49.45], [-6.84, -3.26, 47.81], [-4.47, -5.66, 47.81], [-4.97, -1.78, 47.13], [-6.81, -5.68, 47.13], [-3.11, -0.31, 46.42], [-5.46, 2.1, 46.41], [-6.39, -4.76, 44.86], [-4.01, -7.16, 44.86], [-5.89, 1.13, 44.15], [-2.2, -0.82, 44.15], [-3.55, 1.17, 43.44], [-9.61, -4.22, 43.45], [-6.85, -3.25, 41.88], [-4.47, -5.65, 41.89], [-4.97, -1.79, 41.18], [-6.81, -5.69, 41.18], [-3.09, -0.34, 40.47], [-5.47, 2.07, 40.47], [-6.39, -4.76, 38.92], [-4.01, -7.16, 38.91], [-5.89, 1.13, 38.21], [-2.2, -0.82, 38.21], [-3.55, 1.17, 37.5], [-9.61, -4.22, 37.5], [-6.85, -3.25, 35.94], [-4.47, -5.65, 35.95], [-4.97, -1.79, 35.24], [-6.81, -5.69, 35.24], [-3.09, -0.34, 34.53], [-5.47, 2.07, 34.53], [-6.39, -4.73, 32.98], [-4.02, -7.14, 32.97], [-5.9, 1.14, 32.26], [-2.2, -0.81, 32.28], [-3.55, 1.18, 31.57], [-9.61, -4.21, 31.54], [-6.83, -3.29, 29.93], [-4.47, -5.7, 29.94], [-4.87, -1.85, 29.43], [-6.84, -5.8, 29.42], [-3.07, -0.34, 28.68], [-5.45, 2.05, 28.62], [-8.22, 1.12, 50.79], [-5.86, -1.31, 50.76], [-4.08, -4.83, 49.96], [-7.64, -2.83, 49.96], [-9.07, -0.82, 49.45], [-4.06, -2.31, 49.45], [-1.31, -1.3, 47.81], [-6.31, 0.19, 47.81], [-10.5, -3.73, 47.13], [-8.66, 0.17, 47.13], [-8.64, -2.27, 46.42], [-3.62, -3.75, 46.41], [-8.23, 1.1, 44.86], [-5.85, -1.31, 44.86], [-4.05, -4.72, 44.15], [-7.73, -2.77, 44.15], [-9.08, -0.78, 43.44], [-4.08, -2.27, 43.45], [-1.32, -1.3, 41.88], [-6.32, 0.2, 41.89], [-10.5, -3.74, 41.18], [-8.66, 0.16, 41.18], [-8.62, -2.29, 40.47], [-3.62, -3.78, 40.47], [-8.23, 1.1, 38.92], [-5.85, -1.31, 38.91], [-4.05, -4.72, 38.21], [-7.73, -2.77, 38.21], [-9.08, -0.78, 37.5], [-4.08, -2.27, 37.5], [-1.32, -1.3, 35.94], [-6.32, 0.2, 35.95], [-10.5, -3.74, 35.24], [-8.66, 0.16, 35.24], [-8.62, -2.29, 34.53], [-3.62, -3.78, 34.53], [-8.23, 1.12, 32.98], [-5.88, -1.29, 32.98], [-4.05, -4.71, 32.27], [-7.73, -2.76, 32.26], [-9.07, -0.77, 31.55], [-4.08, -2.27, 31.59], [-1.3, -1.32, 29.96], [-6.28, 0.17, 29.95], [-10.44, -3.81, 29.36], [-8.65, 0.01, 29.36], [-8.65, -2.31, 28.65], [-3.57, -3.74, 28.74]], "relaxed_positions_A": [[-6.45, -3.79, 6.81], [-6.45, -3.62, 8.47], [-6.46, -1.89, 8.69], [-4.61, -3.92, 9.01], [-6.46, 0.0, 10.85], [-4.61, -2.02, 11.15], [-4.61, -0.29, 11.38], [-4.61, -0.13, 13.04], [-6.45, -2.08, 13.64], [-6.45, -2.25, 15.3], [-6.45, -0.08, 15.52], [-4.61, -1.95, 15.83], [-6.45, -1.95, 17.65], [-4.61, -3.82, 17.96], [-4.61, -1.65, 18.18], [-4.61, -1.82, 19.85], [-6.45, -3.77, 20.44], [-6.46, -3.59, 22.1], [-6.45, -1.85, 22.31], [-4.58, -3.89, 22.64], [-6.48, 0.01, 24.41], [-4.6, -2.03, 24.57], [-4.63, -0.33, 25.0], [-5.05, -0.48, 26.63], [-6.45, 0.11, 6.81], [-6.45, 0.28, 8.47], [-6.46, 2.02, 8.69], [-4.61, -0.02, 9.01], [-10.14, -3.9, 10.85], [-4.61, 1.88, 11.15], [-8.3, -4.19, 11.38], [-8.3, -4.04, 13.04], [-6.45, 1.82, 13.64], [-6.45, 1.65, 15.3], [-10.14, -3.98, 15.52], [-4.61, 1.95, 15.83], [-6.45, 1.95, 17.65], [-4.61, 0.08, 17.96], [-4.61, 2.25, 18.18], [-4.61, 2.08, 19.85], [-6.45, 0.13, 20.44], [-6.45, 0.3, 22.11], [-6.46, 2.04, 22.33], [-4.58, 0.02, 22.68], [-10.08, -3.87, 24.46], [-4.64, 1.79, 24.76], [-8.24, -4.25, 24.9], [-7.91, -4.14, 26.55], [-2.77, -3.79, 6.81], [-2.77, -3.62, 8.47], [-2.77, -1.89, 8.69], [-8.3, -0.02, 9.01], [-2.77, 0.0, 10.85], [-8.3, 1.88, 11.15], [-0.92, -0.29, 11.38], [-0.92, -0.13, 13.04], [-2.77, -2.08, 13.64], [-2.77, -2.25, 15.3], [-2.77, -0.08, 15.52], [-8.3, 1.95, 15.83], [-2.77, -1.95, 17.65], [-8.3, 0.08, 17.96], [-0.92, -1.65, 18.18], [-0.92, -1.82, 19.85], [-2.77, -3.77, 20.44], [-2.74, -3.61, 22.1], [-2.74, -1.87, 22.35], [-8.3, 0.01, 22.69], [-2.74, -0.03, 24.89], [-8.2, 2.0, 24.97], [-0.81, -0.17, 25.19], [-0.39, 0.05, 26.85], [-2.77, 0.11, 6.81], [-2.77, 0.28, 8.47], [-6.46, -5.79, 8.69], [-0.93, -0.02, 9.01], [-6.46, -3.9, 10.85], [-4.61, -5.92, 11.15], [-4.61, -4.19, 11.38], [-4.61, -4.04, 13.04], [-6.45, -5.99, 13.64], [-6.45, -6.15, 15.3], [-6.45, -3.98, 15.52], [-4.61, -5.85, 15.83], [-6.45, -5.85, 17.65], [-0.92, 0.08, 17.96], [-4.61, -5.55, 18.18], [-4.61, -5.72, 19.85], [-2.77, 0.13, 20.44], [-2.75, 0.28, 22.1], [-6.44, -5.79, 22.32], [-0.94, 0.01, 22.73], [-6.48, -3.94, 24.26], [-4.56, -5.92, 24.82], [-4.62, -4.15, 24.85], [-5.06, -3.88, 26.46], [-10.14, -3.79, 6.81], [-10.14, -3.62, 8.47], [-2.77, -5.79, 8.69], [-8.3, -3.92, 9.01], [-2.77, -3.9, 10.85], [-8.3, -2.02, 11.15], [-8.3, -0.29, 11.38], [-8.3, -0.13, 13.04], [-10.14, -2.08, 13.64], [-10.14, -2.25, 15.3], [-2.77, -3.98, 15.52], [-8.3, -1.95, 15.83], [-2.77, -5.85, 17.65], [-8.3, -3.82, 17.96], [-8.3, -1.65, 18.18], [-8.3, -1.82, 19.85], [-10.14, -3.77, 20.44], [-10.17, -3.6, 22.11], [-2.78, -5.76, 22.34], [-8.32, -3.87, 22.61], [-2.72, -3.84, 24.61], [-8.27, -1.96, 25.03], [-8.26, -0.21, 25.1], [-8.21, 0.12, 26.8], [-6.37, -4.69, 50.45], [-4.01, -7.11, 50.43], [-5.91, 1.06, 49.63], [-2.1, -0.84, 49.62], [-3.53, 1.17, 49.12], [-9.58, -4.22, 49.12], [-6.83, -3.21, 47.47], [-4.46, -5.62, 47.48], [-4.96, -1.74, 46.79], [-6.81, -5.64, 46.8], [-3.1, -0.27, 46.08], [-5.46, 2.14, 46.08], [-6.38, -4.71, 44.53], [-4.0, -7.12, 44.52], [-5.88, 1.18, 43.82], [-2.2, -0.77, 43.82], [-3.54, 1.22, 43.11], [-9.61, -4.18, 43.11], [-6.84, -3.2, 41.55], [-4.46, -5.61, 41.56], [-4.96, -1.75, 40.85], [-6.81, -5.65, 40.85], [-3.08, -0.29, 40.14], [-5.46, 2.12, 40.14], [-6.38, -4.71, 38.59], [-4.0, -7.12, 38.58], [-5.88, 1.18, 37.87], [-2.2, -0.77, 37.87], [-3.54, 1.22, 37.16], [-9.61, -4.18, 37.17], [-6.84, -3.2, 35.61], [-4.46, -5.61, 35.61], [-4.96, -1.75, 34.9], [-6.81, -5.65, 34.9], [-3.08, -0.29, 34.2], [-5.46, 2.12, 34.19], [-6.38, -4.7, 32.65], [-4.0, -7.12, 32.63], [-5.89, 1.19, 31.94], [-2.19, -0.78, 31.94], [-3.54, 1.21, 31.25], [-9.61, -4.17, 31.2], [-6.83, -3.23, 29.63], [-4.48, -5.66, 29.65], [-4.88, -1.78, 29.1], [-6.84, -5.75, 29.11], [-3.06, -0.27, 28.37], [-5.48, 2.08, 28.28], [-8.21, 1.17, 50.45], [-5.86, -1.26, 50.43], [-4.07, -4.79, 49.63], [-7.63, -2.79, 49.62], [-9.06, -0.78, 49.12], [-4.05, -2.27, 49.12], [-1.3, -1.26, 47.47], [-6.31, 0.23, 47.48], [-10.49, -3.69, 46.79], [-8.65, 0.21, 46.8], [-8.63, -2.22, 46.08], [-3.61, -3.71, 46.08], [-8.22, 1.14, 44.53], [-5.85, -1.27, 44.52], [-4.04, -4.67, 43.82], [-7.73, -2.72, 43.82], [-9.07, -0.73, 43.11], [-4.08, -2.23, 43.11], [-1.31, -1.25, 41.55], [-6.31, 0.24, 41.56], [-10.49, -3.7, 40.85], [-8.65, 0.2, 40.85], [-8.61, -2.24, 40.14], [-3.62, -3.74, 40.14], [-8.22, 1.14, 38.59], [-5.85, -1.27, 38.58], [-4.04, -4.67, 37.87], [-7.73, -2.72, 37.87], [-9.07, -0.73, 37.16], [-4.08, -2.23, 37.17], [-1.31, -1.25, 35.61], [-6.31, 0.24, 35.61], [-10.49, -3.7, 34.9], [-8.65, 0.2, 34.9], [-8.61, -2.24, 34.2], [-3.62, -3.74, 34.19], [-8.23, 1.14, 32.65], [-5.87, -1.26, 32.65], [-4.04, -4.68, 31.93], [-7.72, -2.72, 31.93], [-9.06, -0.73, 31.21], [-4.07, -2.23, 31.27], [-1.29, -1.31, 29.64], [-6.28, 0.22, 29.66], [-10.48, -3.79, 29.0], [-8.63, 0.05, 28.96], [-8.66, -2.28, 28.31], [-3.56, -3.66, 28.46]], "largest_force_eV_per_A": 0.093}, "notes_on_the_results": {"warnings": ["The joined cell has next to no gap in r²SCAN, so the offsets depend on how the states there are filled.", "Another arrangement ties with the reported one, so its values could have come first."]}, "run_times": ["structure search with the learned potential PET-MAD and D3 (216 atoms): 539 s on 16 vCPUs (Intel Xeon).", "r²SCAN+rVV10 potentials and edges of a bulk crystal in our DFT code, 2 runs (12 to 16 atoms): 6 s each on 16 vCPUs (AMD EPYC).", "HSE06 band edges of a bulk crystal in our DFT code, 2 runs (12 to 16 atoms): 13 s each on 16 vCPUs (AMD EPYC, Intel Xeon).", "r²SCAN+rVV10 relaxation of a slab in our DFT code, 4 runs (96 to 216 atoms): 128 to 2,622 s each on 16 vCPUs (AMD EPYC).", "r²SCAN+rVV10 single point of a slab in our DFT code (216 atoms): 281 s on 60 vCPUs (AMD EPYC).", "r²SCAN+rVV10 single point of a slab in our DFT code, 2 runs (96 to 120 atoms): 129 to 190 s each on 16 vCPUs (AMD EPYC, Intel Xeon).", "structure search with the learned potential PET-MAD and D3 (216 atoms): 580 s on 16 vCPUs (Intel Xeon).", "r²SCAN+rVV10 single point of a slab in our DFT code, 2 runs (216 atoms): 368 to 522 s each on 32 vCPUs (AMD EPYC).", "r²SCAN+rVV10 single point of a slab in our DFT code, 3 runs (96 to 120 atoms): 153 to 330 s each on 16 vCPUs (Intel Xeon).", "potentials and band edges of a bulk crystal in our DFT code, in r²SCAN+rVV10, 2 runs (12 to 16 atoms): 4 to 8 s each on 16 vCPUs (AMD EPYC).", "r²SCAN+rVV10 relaxation of a slab in our DFT code (216 atoms): 697 s on 32 vCPUs (AMD EPYC).", "r²SCAN+rVV10 relaxation of a slab in our DFT code (96 atoms): 98 s on 16 vCPUs (AMD EPYC).", "HSE06 band edges of MoO₃, at listed points and over the zone, in our DFT code (16 atoms): 18 s on 16 vCPUs (Intel Xeon).", "HSE06 band edges of RuSe₂, at listed points and over the zone, in our DFT code (12 atoms): 18 s on 16 vCPUs (AMD EPYC)."]}